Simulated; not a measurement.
{"formula": "La10Sn3As3", "space_group": "P-62m", "property": "plasma frequency and Fermi velocity", "method": {"name": "r²SCAN", "program": "The DFT code and BoltzTraP2 26.3.1", "known_error": "In our tests on 28 metals, its plasma frequencies missed the measured ones by 13% in the median and were mostly too high, most of all in the magnets Fe and FeSn, at 1.7 and 2.6 times the measured."}, "notes": ["BoltzTraP2 interpolated the bands from 240 irreducible k-points. The sums over the Fermi surface are at 300 K, without spin–orbit coupling. The plasma frequency is Drude's, unscreened. All electrons are taken to have one mean free path λ, which isn't calculated. Correlations that make electrons heavier are left out.", "These are the figures of the magnetic order that is given, and can change much with that order."], "caution": "The crystal's structure or ground state is in some doubt; see the notes after the results.", "structure": {"cell": {"a": 9.319, "c": 6.742}, "sites": [["La", "3f", 0.2545, 0, 0], ["La", "3g", 0.7504, 0, 0.5], ["La", "4h", "1/3", "2/3", 0.272], ["Sn", "3f", 0.6116, 0, 0], ["As", "3g", 0.3763, 0, 0.5]], "relaxed_in": "r²SCAN", "starting_structure": "a guess, made by putting other elements into a known structure and scaling its cell"}, "values": {"plasma_frequency_eV": 1.52, "rms_fermi_velocity_1e5_m_per_s": 1.92, "resistivity_times_mean_free_path_1e-16_ohm_m2": 46.0, "lowest_plasma_frequency_eV": 1.43, "highest_plasma_frequency_eV": 1.67, "resistivity_times_mean_free_path_along_best_axis_1e-16_ohm_m2": 39.7, "resistivity_times_mean_free_path_along_worst_axis_1e-16_ohm_m2": 50.0, "spin_polarisation_of_current_percent": 17}, "ground_state": {"method": "r²SCAN", "program": "dft", "energy_above_hull_meV_per_atom": 78, "magnetic_order": "ferromagnetic", "kind_of_order_is_decided_in_this_method": false}, "notes_on_the_results": {"notes": ["The plasma frequency is 1.43 eV in the ab plane and 1.67 along c, with a root mean square of 1.52.", "The resistivity times λ is 50.0 × 10⁻¹⁶ Ω m² in the ab plane and 39.7 along c, with a harmonic mean of 46.0.", "The mean plasma frequency is 1.16 eV for the majority spin and 0.97 eV for the minority spin, which add in squares. In these sums the two spins have 0.39 and 0.37 states per eV and atom, with root-mean-square velocities of 2.04 and 1.77 × 10⁵ m/s. With one relaxation time, the current's spin polarisation is 17%, in favour of the majority spin.", "The remaining notes are on the crystal's structure and ground state.", "The magnetic order is undecided, since the lowest states are too close to rank with confidence. DFT often gives a metal weak moments that the real one lacks, so this one's may not be real."]}, "run_times": {"this_property": ["r²SCAN single point with band energies, 7 runs (16 atoms, 216 k-points, spin-polarised): from 73 s (bands at 20 k-points) to 9.1 min (bands at 320 k-points) on 16 vCPUs, summing to 35 min.", "BoltzTraP2, band interpolation and Boltzmann transport, 4 runs (16 atoms): from 4 s (18 bands, 20 irreducible k-points) to 7 s (19 bands, 240 irreducible k-points) on 4 vCPUs, summing to 20 s.", "Together these used 9.3 vCPU-hours."]}}